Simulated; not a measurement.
{"formula": "Ni4Cu2Si7", "space_group": "C2/m", "property": "plasma frequency and Fermi velocity", "method": {"name": "r²SCAN", "program": "The DFT code and BoltzTraP2 26.3.1", "known_error": "In our tests on 28 metals, its plasma frequencies missed the measured ones by 13% in the median and were mostly too high, most of all in the magnets Fe and FeSn, at 1.7 and 2.6 times the measured."}, "notes": ["BoltzTraP2 interpolated the bands from 908 irreducible k-points. The sums over the Fermi surface are at 300 K, without spin–orbit coupling. The plasma frequency is Drude's, unscreened. All electrons are taken to have one mean free path λ, which isn't calculated. Correlations that make electrons heavier are left out."], "structure": {"cell": {"a": 12.389, "b": 3.728, "c": 7.892, "beta": 111.57}, "sites": [["Ni", "4i", 0.1597, 0, 0.5994], ["Ni", "4i", 0.4945, 0, 0.8369], ["Cu", "4i", 0.3067, 0, 0.9101], ["Si", "2a", 0, 0, 0], ["Si", "4i", 0.0044, 0, 0.3328], ["Si", "4i", 0.3358, 0, 0.2252], ["Si", "4i", 0.335, 0, 0.5702]], "relaxed_in": "r²SCAN", "starting_structure": "a guess, made by putting other elements into another crystal's structure, and relaxing or resizing it with learned potentials"}, "values": {"plasma_frequency_eV": 4.14, "rms_fermi_velocity_1e5_m_per_s": 7.53, "resistivity_times_mean_free_path_1e-16_ohm_m2": 22.9, "lowest_plasma_frequency_eV": 2.44, "highest_plasma_frequency_eV": 5.91, "resistivity_times_mean_free_path_along_best_axis_1e-16_ohm_m2": 11.6, "resistivity_times_mean_free_path_along_worst_axis_1e-16_ohm_m2": 57.7}, "ground_state": {"method": "r²SCAN", "program": "dft", "energy_above_hull_meV_per_atom": 16, "magnetic_order": "none"}, "notes_on_the_results": {"notes": ["The plasma frequency is 5.91 eV along b, 3.25 at 16° from c and 2.44 at 16° from the normal to the bc plane, with a root mean square of 4.14. On their own k-mesh, these sums have 0.15 states per eV and atom at the Fermi level.", "The resistivity times λ is 11.6 × 10⁻¹⁶ Ω m² along b, 36.7 at 14° from c and 57.7 at 14° from the normal to the bc plane, with a harmonic mean of 22.9."]}, "run_times": {"this_property": ["r²SCAN single point with band energies, 5 runs (13 atoms, 288 k-points): from 13 s (bands at 121 k-points) to 30 s (bands at 908 k-points) on 16 vCPUs (AMD EPYC), summing to 1.8 min.", "BoltzTraP2, band interpolation and Boltzmann transport, 3 runs (13 atoms, 6 bands): from 6 s (121 irreducible k-points) to 11 s (908 irreducible k-points) on 4 vCPUs (AMD EPYC), summing to 24 s.", "Together these used 30 vCPU-minutes."]}}